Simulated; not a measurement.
{"series": "Ordered monolayers: R = undec-10-enyl; bare Pt(111); 3.75 molecules per nm²", "what_changes": "the head", "about": "These values are gathered from the members' own records, and the series may have further members that aren't given here. A pair of members is compared in the methods that have both. The methods disagree on it if two put it in opposite orders, each by more than any stated margin, and it's otherwise too close to tell if one is within that margin. Signs are counted likewise. A percentage is null where the mean size is within the margin. Agreement between methods doesn't show that they're right.", "quantities": [{"quantity": "the energy of the equation, per molecule, in eV", "methods_and_checks": ["Plane-wave PAW DFT in VASP 6.6.1, at 0 K with no vibrations. rev-vdW-DF2 relaxed the structures, and r²SCAN+rVV10, optB88-vdW and BEEF-vdW are single points on those. These calculations missed our marks against measured monolayers, as their changes of work function are off by 69 to 87%, mostly too negative, and their energies are unchecked. A second, harder search of 55 random layers found a packing over 0.1 eV lower for 3 of them, by up to 0.3 eV (16%). It moved their changes of work function, which depend strongly on the packing, by about 0.14 eV (12%) on average, and by up to 1.6 eV."], "members": [{"member": "R–COOH → RCOO* + ½ H₂", "rev-vdW-DF2": -1.05, "r²SCAN+rVV10": -1.16, "optB88-vdW": -1.44, "BEEF-vdW": -0.67}, {"member": "R–PO(OH)₂ → RPO₃H* + ½ H₂", "rev-vdW-DF2": -1.62, "r²SCAN+rVV10": -1.85, "optB88-vdW": -2.09, "BEEF-vdW": -0.93}], "agreement": {"margin": 0.1, "all methods": {"on_each_member's_sign": {"agree": 2, "disagree": 0}, "on_each_pair's_order": {"agree": 1, "disagree": 0}}, "r²SCAN+rVV10 against rev-vdW-DF2": {"on_each_member's_sign": {"agree": 2, "disagree": 0}, "on_each_pair's_order": {"agree": 1, "disagree": 0}, "mean_difference": -0.17, "mean_absolute_difference_as_percent_of_the_mean_size": 12.7, "mean_absolute_difference_in_changes_between_members_as_percent_of_their_mean_size": 21.1}, "optB88-vdW against rev-vdW-DF2": {"on_each_member's_sign": {"agree": 2, "disagree": 0}, "on_each_pair's_order": {"agree": 1, "disagree": 0}, "mean_difference": -0.43, "mean_absolute_difference_as_percent_of_the_mean_size": 32.2, "mean_absolute_difference_in_changes_between_members_as_percent_of_their_mean_size": 14.0}, "BEEF-vdW against rev-vdW-DF2": {"on_each_member's_sign": {"agree": 2, "disagree": 0}, "on_each_pair's_order": {"agree": 1, "disagree": 0}, "mean_difference": 0.535, "mean_absolute_difference_as_percent_of_the_mean_size": 40.1, "mean_absolute_difference_in_changes_between_members_as_percent_of_their_mean_size": 54.4}}}, {"quantity": "the change of work function, in eV", "methods_and_checks": ["Plane-wave PAW DFT in VASP 6.6.1, at 0 K with no vibrations. rev-vdW-DF2 relaxed the structures, and r²SCAN+rVV10, optB88-vdW and BEEF-vdW are single points on those. These calculations missed our marks against measured monolayers, as their changes of work function are off by 69 to 87%, mostly too negative, and their energies are unchecked. A second, harder search of 55 random layers found a packing over 0.1 eV lower for 3 of them, by up to 0.3 eV (16%). It moved their changes of work function, which depend strongly on the packing, by about 0.14 eV (12%) on average, and by up to 1.6 eV."], "members": [{"member": "R–COOH → RCOO* + ½ H₂", "rev-vdW-DF2": -1.68, "r²SCAN+rVV10": -1.66, "optB88-vdW": -1.64, "BEEF-vdW": -1.5}, {"member": "R–PO(OH)₂ → RPO₃H* + ½ H₂", "rev-vdW-DF2": -1.62, "r²SCAN+rVV10": -1.57, "optB88-vdW": -1.58, "BEEF-vdW": -1.43}], "agreement": {"margin": 0.3, "all methods": {"on_each_member's_sign": {"agree": 2, "disagree": 0}, "on_each_pair's_order": {"agree": 0, "disagree": 0, "too_close_to_tell": 1}}, "r²SCAN+rVV10 against rev-vdW-DF2": {"on_each_member's_sign": {"agree": 2, "disagree": 0}, "on_each_pair's_order": {"agree": 0, "disagree": 0, "too_close_to_tell": 1}, "mean_difference": 0.035, "mean_absolute_difference_as_percent_of_the_mean_size": 2.1, "mean_absolute_difference_in_changes_between_members_as_percent_of_their_mean_size": null}, "optB88-vdW against rev-vdW-DF2": {"on_each_member's_sign": {"agree": 2, "disagree": 0}, "on_each_pair's_order": {"agree": 0, "disagree": 0, "too_close_to_tell": 1}, "mean_difference": 0.04, "mean_absolute_difference_as_percent_of_the_mean_size": 2.4, "mean_absolute_difference_in_changes_between_members_as_percent_of_their_mean_size": null}, "BEEF-vdW against rev-vdW-DF2": {"on_each_member's_sign": {"agree": 2, "disagree": 0}, "on_each_pair's_order": {"agree": 0, "disagree": 0, "too_close_to_tell": 1}, "mean_difference": 0.185, "mean_absolute_difference_as_percent_of_the_mean_size": 11.2, "mean_absolute_difference_in_changes_between_members_as_percent_of_their_mean_size": null}}}]}